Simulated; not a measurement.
{"material": "amorphous Si₅₈Y₂₉Ta₁₃ oxynitride with 12% N", "family": "silicate, aluminate and oxynitride glasses", "design": {"Al": 0, "Mg": 0, "Sr": 0, "La": 0, "Y": 29, "Sc": 0, "Ta": 13, "Ti": 0, "nitrogen": 12}, "nominal_atomic_percent": {"Si": 20.63, "Y": 10.31, "Ta": 4.62, "O": 56.7, "N": 7.73}, "method": "One small cell of this glass, which a learned potential quenched from the melt. r²SCAN in the DFT code relaxed the atoms without spin, in a cell whose volume the potential had set, and HSE06 was run on the result. A gap lies between a cell's highest filled and lowest empty levels at Γ, so tail and defect states count. The formation energy is from the elements' crystals and O₂ and N₂ molecules, with no correction. The quench is many orders of magnitude faster than any real melt's, and the glass has no hydrogen or pores, so a deposited film may be denser or lighter. This composition may crystallise, unmix or lose nitrogen when it is really melted.", "check_against_measurements": "None of these values has been checked against measurements.", "atoms_in_the_cell": {"N": 6, "O": 45, "Si": 16, "Ta": 4, "Y": 8}, "shows_crystalline_order": false, "formation_energy_ev_per_atom": -2.882, "r2scan_gap_ev": 3.651, "hse06_gap_ev": 4.592, "relaxation": {"converged": true, "steps": 8, "energy_change_ev": -0.239, "largest_force_left_ev_per_angstrom": 0.057}, "structure_from_the_learned_potential": {"cubic_cell_side_angstrom": 10.277, "positions_angstrom": {"N": [[2.44, 2.553, 6.176], [0.147, 1.835, 8.128], [1.119, 5.109, 9.263], [0.437, 1.294, 5.406], [1.675, 6.74, 3.358], [3.59, 1.231, 0.754]], "O": [[6.45, 4.255, 3.824], [1.398, 9.802, 10.277], [3.845, 7.174, 1.561], [0.825, 2.046, 0.665], [8.774, 2.889, 10.021], [9.119, 0.471, 0.027], [7.019, 5.609, 9.383], [3.929, 9.342, 9.25], [3.508, 7.844, 6.394], [6.333, 7.794, 7.803], [2.176, 9.605, 4.898], [1.256, 4.103, 4.178], [9.054, 7.965, 3.017], [6.716, 6.948, 3.472], [8.412, 5.289, 2.301], [3.439, 4.767, 2.638], [2.196, 1.856, 3.332], [2.179, 0.146, 7.679], [6.091, 4.937, 6.727], [8.241, 7.268, 5.969], [5.797, 5.433, 1.606], [9.939, 8.976, 5.291], [6.414, 1.779, 4.963], [0.404, 10.146, 2.923], [6.0, 0.437, 9.899], [4.036, 8.083, 3.885], [7.871, 10.032, 6.776], [1.123, 6.465, 6.43], [9.09, 5.622, 7.882], [5.384, 0.517, 2.802], [7.119, 9.464, 4.222], [3.723, 5.162, 0.008], [5.93, 3.01, 0.387], [8.463, 3.399, 5.306], [5.279, 1.801, 7.796], [3.315, 5.466, 7.699], [4.835, 10.006, 5.442], [9.807, 7.088, 10.214], [9.598, 8.397, 7.887], [3.265, 5.428, 5.204], [7.171, 8.971, 1.587], [2.701, 9.272, 2.114], [3.355, 3.236, 8.801], [1.897, 7.88, 8.591], [7.993, 2.216, 2.927]], "Si": [[0.638, 10.077, 4.546], [9.98, 1.796, 9.763], [4.223, 5.573, 1.45], [2.753, 6.386, 6.466], [2.324, 9.398, 8.98], [3.596, 8.926, 5.182], [5.943, 0.33, 4.281], [1.416, 1.471, 7.043], [2.397, 5.25, 3.791], [6.883, 5.457, 2.797], [7.389, 2.968, 4.194], [1.595, 2.524, 4.705], [2.869, 7.789, 2.76], [7.471, 8.342, 3.07], [2.719, 4.74, 9.102], [8.818, 8.711, 6.522]], "Ta": [[1.982, 0.875, 1.669], [0.361, 6.708, 8.477], [4.722, 2.065, 9.713], [7.177, 6.141, 7.61]], "Y": [[4.852, 9.446, 1.089], [7.414, 1.512, 1.032], [4.409, 3.548, 6.71], [8.831, 5.047, 0.085], [9.824, 6.51, 4.454], [9.711, 8.925, 1.059], [8.723, 1.818, 6.674], [5.677, 9.792, 7.813]]}}, "structure_relaxed_by_dft": {"cubic_cell_side_angstrom": 10.277, "positions_angstrom": {"N": [[2.463, 2.537, 6.144], [0.166, 1.847, 8.122], [1.229, 5.05, 9.161], [0.402, 1.318, 5.403], [1.655, 6.757, 3.339], [3.593, 1.241, 0.745]], "O": [[6.431, 4.31, 3.928], [1.388, 9.853, 10.247], [3.809, 7.166, 1.544], [0.831, 2.06, 0.66], [8.763, 2.857, 9.992], [9.144, 0.444, 0.027], [7.001, 5.701, 9.484], [3.9, 9.396, 9.216], [3.494, 7.851, 6.346], [6.327, 7.791, 7.832], [2.141, 9.611, 4.843], [1.234, 4.114, 4.167], [9.033, 7.964, 3.025], [6.664, 7.013, 3.475], [8.347, 5.299, 2.364], [3.361, 4.757, 2.571], [2.157, 1.871, 3.311], [2.157, 0.136, 7.631], [6.202, 4.836, 6.873], [8.276, 7.261, 6.024], [5.762, 5.418, 1.67], [9.948, 8.978, 5.319], [6.351, 1.804, 4.951], [0.359, 10.168, 2.914], [5.995, 0.407, 9.904], [4.024, 8.133, 3.831], [7.886, 10.02, 6.818], [1.145, 6.447, 6.425], [9.074, 5.609, 7.991], [5.355, 0.509, 2.786], [7.105, 9.516, 4.219], [3.793, 5.164, 10.235], [5.96, 2.963, 0.36], [8.435, 3.363, 5.346], [5.418, 1.781, 7.779], [3.422, 5.468, 7.619], [4.801, 10.018, 5.435], [9.857, 6.992, 0.005], [9.645, 8.378, 7.93], [3.277, 5.443, 5.13], [7.19, 9.037, 1.608], [2.661, 9.28, 2.07], [3.485, 3.228, 8.724], [1.89, 7.867, 8.645], [7.94, 2.28, 2.918]], "Si": [[0.59, 10.1, 4.529], [9.987, 1.779, 9.755], [4.198, 5.567, 1.426], [2.77, 6.37, 6.416], [2.291, 9.399, 8.944], [3.565, 8.942, 5.147], [5.904, 0.351, 4.265], [1.4, 1.471, 7.011], [2.364, 5.253, 3.754], [6.835, 5.499, 2.873], [7.365, 2.989, 4.212], [1.573, 2.527, 4.696], [2.841, 7.808, 2.734], [7.467, 8.384, 3.084], [2.832, 4.729, 9.013], [8.853, 8.707, 6.592]], "Ta": [[1.987, 0.891, 1.62], [0.388, 6.635, 8.533], [4.788, 2.015, 9.68], [7.192, 6.144, 7.704]], "Y": [[4.824, 9.433, 1.075], [7.435, 1.419, 1.074], [4.506, 3.457, 6.641], [8.748, 5.012, 0.172], [9.865, 6.601, 4.53], [9.749, 8.884, 1.038], [8.647, 1.844, 6.782], [5.663, 9.762, 7.778]]}}, "run_times": ["a learned potential's quench at 7 K/ps in LAMMPS, 4 melts to a run, 4 runs (399 to 402 atoms): 3,820 to 4,298 s each on 4 vCPUs (AMD EPYC).", "a learned potential's quench of 6 small cells in LAMMPS (79 atoms): 237 s on 4 vCPUs (AMD EPYC).", "r²SCAN relaxation, 6 runs (79 to 81 atoms): 22 to 61 s each on 16 vCPUs (AMD EPYC, Intel Xeon).", "r²SCAN single point, 6 runs (79 to 81 atoms): 6 to 11 s each on 16 vCPUs (AMD EPYC, Intel Xeon).", "HSE06 single point, 6 runs (79 to 81 atoms): 13 to 23 s each on 16 vCPUs (AMD EPYC, Intel Xeon)."]}